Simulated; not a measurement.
{"property": "how strain changes a point defect's energies", "host": "4H-SiC", "formula": "SiC", "defect": "N on a site of C paired with P on a site of Si", "symbol": "N_C–P_Si", "method": "Plane-wave PAW DFT, in a supercell of 160 sites with one k-point away from Γ, Gaussian smearing of 0.01 eV and no symmetry, at 0 K and without vibrations, dispersion or spin–orbit coupling. Each charge starts from its own lowest site, structure and spin, which a search of many sites, rebonded shapes and random moves had found in r²SCAN and HSE06, without strain and with an older build. HSE06 relaxed the atoms to 0.005 eV/Å without strain, and to 0.01 at each strain of the series. DD-r²SCAN and r²SCAN each moved the atoms again, without strain. Each method has its own lattice and elastic constants, and its cutoff's middle is 510 eV in HSE06, 570 eV in DD-r²SCAN and 570 eV in r²SCAN. DD-r²SCAN is a dielectric-dependent global hybrid on r²SCAN, whose 15.1% of exact exchange is the inverse of r²SCAN's optical permittivity. G₀W₀ gives only the slope of the host's gap, on r²SCAN's orbitals and lattice and among 6×6×2 k-points. Each relaxed cell was searched for lower electronic states. A strained one starts from the unstrained structure and magnetic order, so another form may come lower under strain. Dipoles come from the stress less the perfect supercell's, averaged over the defect's own symmetry. Charged formation energies have Kumagai and Oba's correction, with r²SCAN's static permittivity and its slope in the strain. Their dipoles take the band edge's own slope, in place of the program's estimated offset.", "known_error": "Against measurements, and as a share of their mean size, HSE06 missed the volumes of 12 dopants in Si, Ge, GaAs and diamond by 20% on average, the pressure shifts of 16 levels in Si, Ge, GaAs and InP by 19%, and the traceless dipoles of 6 defects in Si and diamond by 26%, with every clear sign right. Most of those levels' shifts are largely the band's own. No other host was checked, and so no oxide or nitride.", "definitions": "Strain and stress are positive in tension. The conventional cell's a lies along x and its b in the plane of x and y, and tensors are listed as xx, yy, zz, yz, xz and xy. The elastic dipole is minus the formation energy's slope in the strain, with the atoms' chemical potentials fixed. The relaxation volume is that energy's slope in the pressure, where 1 Å³ is 6.24 meV/GPa. It's the crystal's change of volume at a fixed number of sites. An atom's listed neighbours are only its nearest, and may leave out bonds that are over about a tenth longer. A charged defect's values depend on where its electrons go, and have the Fermi level tied to the valence band's top unless they name the conduction band. Where a strain splits either edge, dipoles and slopes take its mean, while the series takes the highest valence state and the lowest conduction one. Under biaxial strain the crystal is a film on the named plane with a free face, and under uniaxial stress a bar along the named direction with free sides, both by linear elasticity. Slopes are for the printed orientation under each equivalent plane or direction. The series takes at each sign the one that lowers the energy most, as if the defect could turn. Each charge is oriented and turned by itself, so the difference of two charges' printed slopes needn't be a level's. The values hold only for the printed form and its copies under the host's symmetry. Any form on an unlike site or along an unlike bond (basal instead of along c, or the reverse) wasn't strained, though it can lie close in energy and have slopes of the other sign.", "notes": ["At the charge +2: In the search this pair lay above its separated parts at every Fermi level, so it isn't bound, and would last only while they can't move."], "host_crystal": {"space_group": "P6_3mc", "a_b_c_Å": {"HSE06": [3.073, 3.073, 10.056], "DD-r²SCAN": [3.069, 3.069, 10.048], "r²SCAN": [3.078, 3.078, 10.077]}, "volume_per_atom_Å3": {"HSE06": 10.28, "DD-r²SCAN": 10.25, "r²SCAN": 10.33}, "bulk_modulus_GPa": {"HSE06": 232, "DD-r²SCAN": 235, "r²SCAN": 227}, "elastic_constants_in_HSE06_GPa": {"C11": 528, "C12": 115, "C13": 57, "C33": 577, "C44": 171, "C66": 207}, "band_gap_eV": {"HSE06": 3.15, "DD-r²SCAN": 3.51, "r²SCAN": 2.61}, "gap_under_pressure_meV_per_GPa": {"HSE06": 2.3, "DD-r²SCAN": 3.0, "r²SCAN": 2.3, "G₀W₀": 4.4}, "dipole_to_add_per_unit_charge_for_the_conduction_band_in_HSE06_eV": [-2.6, -2.6, 6.8, 0.0, 0.0, 0.0]}, "states": [{"charge": 2, "net_spin_μB": 0, "structure_in_HSE06": {"point_group_within_0.1_Å": "m", "in_words": "One P has 3 C at 1.79 Å and 1 N at 1.82 Å, and lies on a site of Si, which in the perfect crystal has 4 neighbours at a mean 1.88 Å. One N has 1 P at 1.82 Å and 3 Si at 1.95 to 1.96 Å, and lies on a site of C, which in the perfect crystal has 4 neighbours at a mean 1.88 Å.", "nearest_atoms_Å": ["P -0.74 -0.43 0.30", "N 0.74 0.43 -0.30", "C -0.71 -2.11 -0.31", "C -2.18 0.44 -0.31", "C -0.71 -0.41 2.10", "Si 2.38 -0.45 0.31", "Si 0.80 2.28 0.31", "Si 0.80 0.46 -2.26"]}, "Bader_charges_and_volumes_in_HSE06": "P +2.69 e and 6.0 Å³; N -2.23 e and 14.0 Å³; the perfect host's C -2.86 e and 16.3 Å³; the perfect host's Si +2.86 e and 4.3 Å³", "elastic_dipole_eV": {"HSE06": [-3.9, -3.8, -13.1, 0.1, 0.1, -0.1], "DD-r²SCAN": [-4.0, -3.9, -13.2, 0.0, 0.1, -0.1], "r²SCAN": [-3.2, -3.2, -12.5, 0.0, 0.0, 0.0]}, "relaxation_volume_Å3": {"HSE06": -4.8, "DD-r²SCAN": -4.8, "r²SCAN": -4.5}, "relaxation_volume_with_the_Fermi_level_at_the_conduction_band_Å3": {"HSE06": -4.1, "DD-r²SCAN": -3.9, "r²SCAN": -3.8}, "slopes_of_the_formation_energy": {"meV_per_%_of_biaxial_strain": {"(0 0 1)": {"HSE06": 52, "DD-r²SCAN": 56, "r²SCAN": 42}}, "meV_per_%_of_strain_under_uniaxial_stress": {"[1 0 0], [1 1 0]": {"HSE06": 21, "DD-r²SCAN": 23, "r²SCAN": 17}, "[0 1 0]": {"HSE06": 19, "DD-r²SCAN": 21, "r²SCAN": 16}}}}, {"charge": 0, "net_spin_μB": 0, "structure_in_HSE06": {"point_group_within_0.1_Å": "m", "in_words": "One P has 3 C at 1.80 Å, and lies 0.74 Å from a site of Si, which in the perfect crystal has 4 neighbours at a mean 1.88 Å. One N has 3 Si at 1.78 Å, and lies 0.27 Å from a site of C, which in the perfect crystal has 4 neighbours at a mean 1.88 Å.", "nearest_atoms_Å": ["P -1.18 -0.68 0.49", "N 1.18 0.68 -0.49", "Si 2.50 -0.29 0.19", "Si 1.00 2.31 0.19", "Si 1.00 0.57 -2.25", "C -0.58 -2.13 -0.40", "C -2.13 0.56 -0.40", "C -0.58 -0.33 2.15"]}, "Bader_charges_and_volumes_in_HSE06": "P +1.47 e and 9.7 Å³; N -2.35 e and 15.0 Å³", "elastic_dipole_eV": {"HSE06": [5.6, -0.6, -3.3, -2.0, -3.4, 5.4], "DD-r²SCAN": [5.8, -0.7, -3.5, -2.1, -3.6, 5.6], "r²SCAN": [5.7, -0.6, -3.3, -2.0, -3.5, 5.5]}, "relaxation_volume_Å3": {"HSE06": 0.4, "DD-r²SCAN": 0.3, "r²SCAN": 0.4}, "slopes_of_the_formation_energy": {"meV_per_%_of_biaxial_strain": {"(0 0 1)": {"HSE06": -57, "DD-r²SCAN": -57, "r²SCAN": -57}}, "meV_per_%_of_strain_under_uniaxial_stress": {"[1 0 0], [1 1 0]": {"HSE06": -60, "DD-r²SCAN": -62, "r²SCAN": -61}, "[0 1 0]": {"HSE06": 53, "DD-r²SCAN": 56, "r²SCAN": 53}}}}], "levels": [{"transition": "(+2/0)", "above_the_valence_band_eV": {"HSE06": 2.05, "DD-r²SCAN": 2.16, "r²SCAN": 1.61}, "growth_of_its_distance_from_the_valence_band_meV_per_GPa": {"HSE06": 16, "DD-r²SCAN": 16, "r²SCAN": 15}, "growth_of_its_distance_from_the_conduction_band_meV_per_GPa": {"HSE06": -14, "DD-r²SCAN": -13, "r²SCAN": -13}}], "agreement_of_the_methods": "Each of the defect's volumes and slopes has 3 methods. Of the 10 that aren't close to zero, they agree on every sign, and their range is a median 7% of the largest size. They agree on the order of the charges' volumes.", "series_in_HSE06": {"hydrostatic_pressure": {"volume_change_%": [-1.5, 0.0, 1.5], "pressure_GPa": [3.6, 0.0, -3.38], "band_gap_eV": [3.153, 3.146, 3.138], "charge_+2": {"change_in_formation_energy_meV": [-104, 0, 103], "the_same_at_the_conduction_band_meV": [-90, 0, 87], "mean_distance_from_P_to_its_3_nearest_C_Å": [1.783, 1.792, 1.801], "mean_distance_from_N_to_its_1_nearest_P_Å": [1.814, 1.822, 1.831]}, "charge_0": {"change_in_formation_energy_meV": [6, 0, -10], "mean_distance_from_P_to_its_3_nearest_C_Å": [1.79, 1.799, 1.809], "mean_distance_from_N_to_its_3_nearest_Si_Å": [1.771, 1.777, 1.783]}, "(+2/0)_above_the_valence_band_eV": [2.104, 2.048, 1.992]}, "biaxial_strain_on_(0 0 1)": {"strain_%": [-2.0, -1.0, 0.0, 1.0, 2.0], "stress_GPa": [-13.7, -6.58, 0.0, 6.06, 11.62], "volume_change_per_unit_strain": 1.8, "band_gap_eV": [2.986, 3.073, 3.146, 3.145, 3.042], "rise_of_the_valence_top_beyond_its_mean_slope_meV": [13, 3, 0, 64, 161], "charge_+2": {"change_in_formation_energy_meV": [-89, -48, 0, 172, 404], "the_same_at_the_conduction_band_meV": [-409, -194, 0, 170, 196], "mean_distance_from_P_to_its_3_nearest_C_Å": [1.774, 1.783, 1.792, 1.801, 1.81], "mean_distance_from_N_to_its_1_nearest_P_Å": [1.794, 1.808, 1.822, 1.837, 1.85]}, "charge_0": {"change_in_formation_energy_meV": [72, 47, 0, -66, -150], "mean_distance_from_P_to_its_3_nearest_C_Å": [1.781, 1.79, 1.799, 1.809, 1.818], "mean_distance_from_N_to_its_3_nearest_Si_Å": [1.767, 1.772, 1.777, 1.782, 1.787]}, "(+2/0)_above_the_valence_band_eV": [2.129, 2.096, 2.048, 1.929, 1.771]}, "uniaxial_stress_along_[1 0 0]_unless_another_is_named": {"strain_%": [-1.0, 0.0, 1.0], "stress_GPa": [-5.12, 0.0, 4.87], "volume_change_per_unit_strain": 0.71, "band_gap_eV": [3.04, 3.146, 3.069], "rise_of_the_valence_top_beyond_its_mean_slope_meV": [55, 0, 50], "charge_+2": {"direction": ["[1 0 0]", null, "[0 1 0]"], "change_in_formation_energy_meV": [87, 0, 117], "the_same_at_the_conduction_band_meV": [-125, 0, -38], "mean_distance_from_P_to_its_3_nearest_C_Å": [1.789, 1.792, 1.798], "mean_distance_from_N_to_its_1_nearest_P_Å": [1.812, 1.822, 1.819]}, "charge_0": {"direction": ["[0 1 0]", null, "[1 0 0]"], "change_in_formation_energy_meV": [-55, 0, -65], "mean_distance_from_P_to_its_3_nearest_C_Å": [1.793, 1.799, 1.802], "mean_distance_from_N_to_its_3_nearest_Si_Å": [1.772, 1.777, 1.778]}, "(+2/0)_above_the_valence_band_eV": [1.977, 2.048, 1.957]}}, "run_times": ["HSE06 relaxation and search for lower states of the perfect supercell, in the DFT code (160 atoms): 21 s on one H100.", "HSE06 relaxation and search for lower states, in the DFT code, 2 runs (160 atoms): 24 to 30 s each on one H100.", "HSE06 relaxations and searches for lower states under strain of the perfect supercell, in the DFT code, 4 runs (160 atoms): 33 to 60 s each on one H200.", "HSE06 relaxations and searches for lower states under strain, in the DFT code, 2 runs (160 atoms): 122 to 134 s each on one H100.", "DD-r²SCAN relaxation and search for lower states of the perfect supercell, in the DFT code (160 atoms): 26 s on one H100.", "DD-r²SCAN relaxation and search for lower states, in the DFT code, 2 runs (160 atoms): 31 to 34 s each on one H100.", "r²SCAN relaxation and search for lower states of the perfect supercell, in the DFT code (160 atoms): 89 s on 8 vCPUs (AMD EPYC).", "r²SCAN relaxation and search for lower states, in the DFT code, 2 runs (160 atoms): 107 to 203 s each on 8 vCPUs (AMD EPYC, Intel Xeon)."]}